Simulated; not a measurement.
{"material": "C2/m As₂Te₃(201) on F-43m InP(110)", "family": "junctions of semiconductors and insulators", "design": {"substrate": "InP", "film": "As2Te3", "fit": 1}, "method": "One abrupt interface between two stoichiometric slabs in vacuum, at 0 K, with the film strained to the substrate. Indices are on the axes of each space group's standard setting. Each crystal was relaxed beforehand in r²SCAN+rVV10 in VASP. The learned potential PET-MAD ranked its faces and endings, and with D3 chose the arrangement, and but for magnetic metals and some other magnets set the film's thinning and inner displacements and each slab's far face, which DFT holds as they are. r²SCAN+rVV10 in our DFT code (PAW, 480 eV, dipole correction) relaxed up to 6 Å on each side of the interface, and the same atoms of each slab alone, for up to three pairs of endings. The values are those of the pair with the highest work of separation less the cost of its two cuts, which is the potential's less what the bare slabs gain in DFT. Band edges are those of the unstrained bulk crystals in HSE06, plus any spin–orbit shift from r²SCAN in VASP, lined up by the atoms' potentials in each slab's middle, and followed to the interface along any field there.", "check_against_measurements": {"summary": "The valence offsets were compared with published measurements on 103 pairs, whatever face was measured, and the conduction offsets on 40, many of them derived from measured gaps. They were 0.91 and 0.93 eV off (root mean square). Half of the valence offsets were within 0.38 eV, but 19 missed by over 1 eV, and the worst by 3.9 eV. Sorted afterwards, those with a face that is said to be made neutral by a partly filled plane, or with a warning of a field, did no better than predicting no change, and those with a gap of over 6 eV were about 1.2 eV off. The work and the dipole are unchecked. About a fifth of the library was added after this comparison: most of its magnets, ordered alloys and semimetals, every crystal of over 24 atoms, and those with Pr, Nd or a noble gas.", "properties": {"valence offset": {"bar": "missed, with a mean error in a change of 0.92 eV, against a bar of 0.35 and 1.76 for predicting no change", "least_change_taken_as_resolved": "0.95 eV"}, "conduction offset": {"bar": "missed, with a mean error in a change of 0.70 eV, against a bar of 0.35 and 1.42 for predicting no change", "least_change_taken_as_resolved": "0.95 eV"}}}, "known_limit": "Our DFT code often warns that a k-mesh, which is shifted off Γ, lacks the crystal's symmetry. For 107 bulk crystals with that warning, the HSE06 gaps were within 0.1 eV of VASP's. Its effect on the slabs is untested.", "warnings": ["Spin–orbit coupling may close or invert As₂Te₃'s gap, which these edges don't allow for, so they may be out by a few tenths of an eV.", "Nothing tests whether the two crystals would react, or whether this interface could be grown. Other faces, endings or oxygen contents can give very different values."], "substrate": {"formula": "InP", "space_group": "F-43m", "lattice_lengths_A": [5.886, 5.886, 5.886], "face": "(110)", "cells_in_the_ending": 1, "outer_planes_before_relaxing": "InP, InP at 2.1 Å", "hse06_gap_eV": 1.38, "r2scan_rvv10_gap_without_spin_orbit_coupling_eV": 1.06, "spin_orbit_coupling_included": true, "bare_ionisation_energy_eV": 5.61, "bare_electron_affinity_eV": 4.23}, "film": {"formula": "As2Te3", "space_group": "C2/m", "lattice_lengths_A": [14.653, 4.022, 10.022], "face": "(201)", "cells_in_the_ending": 1, "outer_planes_before_relaxing": "Te, Te at 0.6 Å, AsTe at 1.3 Å, As at 1.9 Å", "note": "The lattice lengths are the unstrained crystal's, and the bare levels the strained film's.", "hse06_gap_eV": 0.67, "r2scan_rvv10_gap_without_spin_orbit_coupling_eV": 0.57, "spin_orbit_coupling_included": true, "bare_ionisation_energy_eV": 4.93, "bare_electron_affinity_eV": 4.27}, "fit": "3 cells of As₂Te₃(201) on 6 of InP(110), with [010] along [001], in 147.0 Å² and 252 atoms; the film is strained by −2.4% and −3.1% in the plane and +2.9% along its normal", "values": {"valence_offset_eV": 0.2, "conduction_offset_eV": -0.52, "work_of_separation_J_per_m2": 0.31, "shortest_distance_across_A": 3.01, "interface_dipole_eV": -0.48, "alignment": "straddling (type I), with the lower conduction edge in As₂Te₃ and the higher valence edge in As₂Te₃"}, "standard_errors": {}, "definitions": {"valence_offset_eV": "The film's valence edge less the substrate's.", "conduction_offset_eV": "The film's conduction edge less the substrate's.", "work_of_separation_J_per_m2": "The energy to part the interface into two relaxed slabs, with the film still strained.", "shortest_distance_across_A": "The shortest distance between an atom of the substrate and one of the film.", "interface_dipole_eV": "How far joining raises the film's levels against the substrate's, from where a common vacuum level puts them."}, "search": ["the learned potential PET-MAD, with D3's dispersion, relaxed 32 placings, and has a work of separation of 0.31 J/m² for this one", "InP ends, before relaxing and in one cell of its face, in InP, InP at 2.1 Å", "As₂Te₃ ends, before relaxing and in one cell of its face, in Te, Te at 0.6 Å, AsTe at 1.3 Å, As at 1.9 Å"], "other_endings": [], "bonding": "shortest distance across 3.01 Å (Te–In, the film's atom first); contacts within 1.17 times their covalent radii and 0.7 Å of both atoms' shortest: Te–In 1.4 per nm² at 3.01–3.04 Å", "structure": {"cell_A": [[0.0, 11.772, 0.0], [-12.486, -5.886, 0.0], [0.0, 0.0, 60.48]], "symbols": "In P In P In P In P In P In P In P In P In P In P In P In P In P In P In P In P In P In P In P In P In P In P In P In P In P In P In P In P In P In P In P In P In P In P In P In P In P In P In P In P In P In P In P In P In P In P In P In P In P In P In P In P In P In P In P In P In P In P In P In P In P In P In P In P In P In P Te Te As Te As As Te As Te Te Te Te As Te As As Te As Te Te Te Te As Te As As Te As Te Te Te Te As Te As As Te As Te Te Te Te As Te As As Te As Te Te Te Te As Te As As Te As Te Te Te Te As Te As As Te As Te Te Te Te As Te As As Te As Te Te Te Te As Te As As Te As Te Te Te Te As Te As As Te As Te Te Te Te As Te As As Te As Te Te Te Te As Te As As Te As Te Te", "substrate_atoms": 132, "positions_from_the_learned_potential_A": [[-8.33, -0.42, 8.25], [-6.24, 4.23, 7.59], [-6.24, 2.93, 9.81], [-8.32, 1.47, 9.91], [-8.32, -0.02, 12.0], [-6.24, 4.38, 11.94], [-6.24, 2.94, 14.05], [-8.32, 1.47, 14.05], [-8.32, 0.0, 16.13], [-6.24, 4.41, 16.13], [-6.24, 2.94, 18.21], [-8.32, 1.47, 18.21], [-8.32, 0.0, 20.29], [-6.24, 4.41, 20.29], [-6.24, 2.94, 22.37], [-8.32, 1.47, 22.37], [-8.31, -0.0, 24.44], [-6.24, 4.37, 24.49], [-6.27, 2.99, 26.67], [-8.31, 1.47, 26.55], [-8.31, -0.38, 28.27], [-6.24, 4.34, 28.86], [-8.33, 5.47, 8.25], [-6.24, -1.65, 7.59], [-6.24, 8.82, 9.81], [-8.32, 7.35, 9.91], [-8.32, 5.87, 12.0], [-6.24, -1.5, 11.94], [-6.24, 8.83, 14.05], [-8.32, 7.36, 14.05], [-8.32, 5.89, 16.13], [-6.24, -1.47, 16.13], [-6.24, 8.83, 18.21], [-8.32, 7.36, 18.21], [-8.32, 5.89, 20.29], [-6.24, -1.47, 20.29], [-6.24, 8.83, 22.37], [-8.32, 7.36, 22.37], [-8.31, 5.87, 24.43], [-6.24, -1.48, 24.46], [-6.25, -2.95, 26.57], [-8.33, 7.37, 26.48], [-8.32, 5.75, 28.42], [-6.23, -1.71, 28.81], [-4.16, -0.42, 8.25], [-2.08, 4.23, 7.59], [-2.08, 2.93, 9.81], [-4.16, 1.47, 9.91], [-4.16, -0.02, 12.0], [-2.08, 4.38, 11.94], [-2.08, 2.94, 14.05], [-4.16, 1.47, 14.05], [-4.16, 0.0, 16.13], [-2.08, 4.41, 16.13], [-2.08, 2.94, 18.21], [-4.16, 1.47, 18.21], [-4.16, 0.0, 20.29], [-2.08, 4.41, 20.29], [-2.08, 2.94, 22.37], [-4.16, 1.47, 22.37], [-4.17, 0.02, 24.45], [-2.09, 4.38, 24.48], [-2.09, 2.97, 26.64], [-4.18, 1.5, 26.56], [-4.19, -0.41, 28.2], [-2.1, 4.3, 28.85], [-4.16, 5.47, 8.25], [-2.08, 10.12, 7.59], [-2.08, 8.82, 9.81], [-4.16, 7.35, 9.91], [-4.16, 5.87, 12.0], [-2.08, 10.27, 11.94], [-2.08, 8.83, 14.05], [-4.16, 7.36, 14.05], [-4.16, 5.89, 16.13], [-2.08, 10.3, 16.13], [-2.08, 8.83, 18.21], [-4.16, 7.36, 18.21], [-4.16, 5.89, 20.29], [-2.08, 10.3, 20.29], [-2.08, 8.83, 22.37], [-4.16, 7.36, 22.37], [-4.17, 5.86, 24.41], [-2.1, 10.29, 24.46], [-2.09, 8.85, 26.59], [-4.16, 7.37, 26.47], [-4.17, 5.54, 28.18], [-2.13, 10.1, 28.82], [-0.0, 11.35, 8.25], [-10.41, -1.65, 7.59], [-10.4, -2.96, 9.81], [-12.48, -4.42, 9.91], [-12.48, 5.87, 12.0], [-10.4, -1.5, 11.94], [-10.41, -2.94, 14.05], [0.0, 1.47, 14.05], [0.0, 0.0, 16.13], [-10.41, -1.47, 16.13], [-10.41, -2.94, 18.21], [0.0, 1.47, 18.21], [0.0, 0.0, 20.29], [-10.41, -1.47, 20.29], [-10.41, -2.94, 22.37], [0.0, 1.47, 22.37], [-0.02, 11.75, 24.43], [-10.41, -1.46, 24.43], [-10.44, -2.98, 26.49], [-0.05, 1.45, 26.53], [-0.06, 11.44, 28.31], [-10.45, -1.69, 28.65], [-0.0, 5.47, 8.25], [-10.41, 4.23, 7.59], [-10.4, 2.93, 9.81], [-12.48, 1.47, 9.91], [-12.48, -0.02, 12.0], [-10.4, 4.38, 11.94], [-10.41, 2.94, 14.05], [0.0, 7.36, 14.05], [0.0, 5.89, 16.13], [-10.41, 4.41, 16.13], [-10.41, 2.94, 18.21], [0.0, 7.36, 18.21], [0.0, 5.89, 20.29], [-10.41, 4.41, 20.29], [-10.41, 2.94, 22.37], [0.0, 7.36, 22.37], [-0.02, 5.88, 24.43], [-10.41, 4.41, 24.44], [-10.39, 2.94, 26.54], [-0.01, 7.38, 26.51], [-0.01, 5.59, 28.27], [-10.42, 4.31, 28.65], [-0.6, 7.45, 52.89], [-9.68, -0.39, 52.33], [-2.81, -0.4, 51.51], [-6.12, 1.57, 51.58], [-12.08, -0.4, 51.02], [-8.98, 1.57, 50.42], [-2.32, 1.57, 49.75], [-5.73, -0.39, 49.77], [-11.34, 1.57, 49.1], [-8.03, -0.39, 48.5], [-4.92, 1.57, 47.1], [-1.6, -0.41, 46.45], [-7.23, 1.58, 45.86], [-10.62, -0.45, 45.66], [-4.01, -0.41, 45.15], [-0.92, 5.5, 44.56], [-6.79, -0.35, 44.04], [-10.19, 1.55, 43.83], [-3.33, 1.57, 43.26], [-0.04, 7.43, 42.61], [-9.4, -0.39, 41.26], [-6.09, 1.55, 40.61], [-11.72, -0.38, 40.01], [-2.62, -0.45, 39.81], [-8.5, 1.55, 39.31], [-5.4, -0.39, 38.72], [-11.27, 1.61, 38.19], [-2.19, 1.55, 37.98], [-7.82, -0.39, 37.42], [-4.52, 1.55, 36.77], [-1.45, -0.45, 35.33], [-10.6, -0.45, 34.77], [-3.73, -0.41, 34.02], [-7.12, 1.55, 34.26], [-0.48, 5.49, 33.36], [-9.82, 1.64, 32.87], [-3.27, 1.54, 32.21], [-6.53, -0.35, 32.46], [-12.2, 1.53, 31.46], [-8.8, -0.32, 31.19], [-0.6, 3.52, 52.89], [-9.68, -4.32, 52.33], [-2.81, 7.45, 51.51], [-6.12, -2.36, 51.58], [-12.08, -4.32, 51.02], [-8.98, -2.36, 50.42], [-2.32, 9.42, 49.75], [-5.73, 7.45, 49.77], [-11.34, -2.36, 49.1], [-8.03, 7.46, 48.5], [-4.92, 9.42, 47.1], [-1.6, 7.44, 46.45], [-7.23, -2.34, 45.86], [-10.62, -4.37, 45.66], [-4.01, 7.44, 45.15], [-0.92, 1.57, 44.56], [-6.79, 7.5, 44.04], [-10.19, -2.37, 43.83], [-3.33, 9.42, 43.26], [-0.04, 3.51, 42.61], [-9.4, -4.32, 41.26], [-6.09, -2.37, 40.61], [-11.72, -4.3, 40.01], [-2.62, 7.4, 39.81], [-8.5, -2.37, 39.31], [-5.4, 7.46, 38.72], [-11.27, -2.31, 38.19], [-2.19, 9.4, 37.98], [-7.82, 7.46, 37.42], [-4.52, 9.39, 36.77], [-1.39, 7.45, 35.32], [-10.58, -4.36, 34.75], [-3.71, 7.45, 34.06], [-7.07, -2.45, 34.05], [-0.49, 1.58, 33.43], [-9.9, -2.36, 32.99], [-3.29, 9.38, 32.22], [-6.57, 7.41, 32.22], [-12.25, -2.42, 31.57], [-8.78, 7.49, 30.81], [-0.6, 11.37, 52.89], [-9.68, 3.53, 52.33], [-2.81, 3.53, 51.51], [-6.12, 5.49, 51.58], [-12.08, 3.53, 51.02], [-8.98, 5.49, 50.42], [-2.32, 5.49, 49.75], [-5.73, 3.53, 49.77], [-11.34, 5.49, 49.1], [-8.03, 3.53, 48.5], [-4.92, 5.49, 47.1], [-1.6, 3.51, 46.45], [-7.23, 5.51, 45.86], [-10.62, 3.48, 45.66], [-4.01, 3.52, 45.15], [-0.92, 9.42, 44.56], [-6.79, 3.57, 44.04], [-10.19, 5.47, 43.83], [-3.33, 5.49, 43.26], [-0.04, 11.36, 42.61], [-9.4, 3.53, 41.26], [-6.09, 5.48, 40.61], [-11.72, 3.54, 40.01], [-2.62, 3.48, 39.81], [-8.5, 5.48, 39.31], [-5.4, 3.54, 38.72], [-11.27, 5.54, 38.19], [-2.19, 5.47, 37.98], [-7.82, 3.53, 37.42], [-4.52, 5.47, 36.77], [-1.45, 3.55, 35.35], [-10.6, 3.63, 34.75], [-3.71, 3.52, 34.02], [-7.1, 5.52, 34.06], [-0.5, 9.42, 33.44], [-9.8, 5.48, 32.75], [-3.26, 5.51, 32.23], [-6.52, 3.45, 32.47], [-12.28, 5.56, 31.55], [-8.73, 3.41, 31.04]], "relaxed_positions_A": [[-8.33, -0.42, 8.25], [-6.24, 4.23, 7.59], [-6.24, 2.93, 9.81], [-8.32, 1.47, 9.91], [-8.32, -0.02, 12.0], [-6.24, 4.38, 11.94], [-6.24, 2.94, 14.05], [-8.32, 1.47, 14.05], [-8.32, 0.0, 16.13], [-6.24, 4.41, 16.13], [-6.24, 2.94, 18.21], [-8.32, 1.47, 18.21], [-8.32, 0.0, 20.29], [-6.24, 4.41, 20.29], [-6.24, 2.94, 22.37], [-8.32, 1.47, 22.37], [-8.31, -0.0, 24.44], [-6.24, 4.38, 24.49], [-6.25, 3.0, 26.67], [-8.3, 1.48, 26.53], [-8.29, -0.4, 28.2], [-6.23, 4.33, 28.87], [-8.33, 5.47, 8.25], [-6.24, -1.65, 7.59], [-6.24, 8.82, 9.81], [-8.32, 7.35, 9.91], [-8.32, 5.87, 12.0], [-6.24, -1.5, 11.94], [-6.24, 8.83, 14.05], [-8.32, 7.36, 14.05], [-8.32, 5.89, 16.13], [-6.24, -1.47, 16.13], [-6.24, 8.83, 18.21], [-8.32, 7.36, 18.21], [-8.32, 5.89, 20.29], [-6.24, -1.47, 20.29], [-6.24, 8.83, 22.37], [-8.32, 7.36, 22.37], [-8.31, 5.86, 24.43], [-6.23, -1.49, 24.47], [-6.23, -2.95, 26.58], [-8.32, 7.37, 26.48], [-8.3, 5.74, 28.4], [-6.21, -1.72, 28.82], [-4.16, -0.42, 8.25], [-2.08, 4.23, 7.59], [-2.08, 2.93, 9.81], [-4.16, 1.47, 9.91], [-4.16, -0.02, 12.0], [-2.08, 4.38, 11.94], [-2.08, 2.94, 14.05], [-4.16, 1.47, 14.05], [-4.16, 0.0, 16.13], [-2.08, 4.41, 16.13], [-2.08, 2.94, 18.21], [-4.16, 1.47, 18.21], [-4.16, 0.0, 20.29], [-2.08, 4.41, 20.29], [-2.08, 2.94, 22.37], [-4.16, 1.47, 22.37], [-4.17, 0.01, 24.45], [-2.08, 4.38, 24.48], [-2.09, 2.97, 26.65], [-4.18, 1.5, 26.55], [-4.18, -0.41, 28.19], [-2.08, 4.27, 28.87], [-4.16, 5.47, 8.25], [-2.08, 10.12, 7.59], [-2.08, 8.82, 9.81], [-4.16, 7.35, 9.91], [-4.16, 5.87, 12.0], [-2.08, 10.27, 11.94], [-2.08, 8.83, 14.05], [-4.16, 7.36, 14.05], [-4.16, 5.89, 16.13], [-2.08, 10.3, 16.13], [-2.08, 8.83, 18.21], [-4.16, 7.36, 18.21], [-4.16, 5.89, 20.29], [-2.08, 10.3, 20.29], [-2.08, 8.83, 22.37], [-4.16, 7.36, 22.37], [-4.16, 5.85, 24.41], [-2.1, 10.28, 24.47], [-2.09, 8.84, 26.6], [-4.15, 7.36, 26.48], [-4.14, 5.53, 28.2], [-2.12, 10.09, 28.84], [-0.0, 11.35, 8.25], [-10.41, -1.65, 7.59], [-10.4, -2.96, 9.81], [-12.48, -4.42, 9.91], [-12.48, 5.87, 12.0], [-10.4, -1.5, 11.94], [-10.41, -2.94, 14.05], [0.0, 1.47, 14.05], [0.0, 0.0, 16.13], [-10.41, -1.47, 16.13], [-10.41, -2.94, 18.21], [0.0, 1.47, 18.21], [0.0, 0.0, 20.29], [-10.41, -1.47, 20.29], [-10.41, -2.94, 22.37], [0.0, 1.47, 22.37], [-0.02, 11.75, 24.43], [-10.41, -1.47, 24.44], [-10.43, -2.97, 26.51], [-0.04, 1.46, 26.52], [-0.07, 11.4, 28.25], [-10.43, -1.68, 28.67], [-0.0, 5.47, 8.25], [-10.41, 4.23, 7.59], [-10.4, 2.93, 9.81], [-12.48, 1.47, 9.91], [-12.48, -0.02, 12.0], [-10.4, 4.38, 11.94], [-10.41, 2.94, 14.05], [0.0, 7.36, 14.05], [0.0, 5.89, 16.13], [-10.41, 4.41, 16.13], [-10.41, 2.94, 18.21], [0.0, 7.36, 18.21], [0.0, 5.89, 20.29], [-10.41, 4.41, 20.29], [-10.41, 2.94, 22.37], [0.0, 7.36, 22.37], [-0.02, 5.87, 24.43], [-10.41, 4.4, 24.45], [-10.38, 2.94, 26.56], [-0.0, 7.38, 26.51], [-0.01, 5.57, 28.26], [-10.4, 4.31, 28.67], [-0.6, 7.44, 52.94], [-9.69, -0.4, 52.38], [-2.81, -0.4, 51.56], [-6.13, 1.56, 51.63], [-12.08, -0.4, 51.07], [-8.99, 1.57, 50.47], [-2.33, 1.56, 49.8], [-5.74, -0.4, 49.81], [-11.35, 1.56, 49.15], [-8.04, -0.39, 48.55], [-4.93, 1.56, 47.15], [-1.61, -0.41, 46.5], [-7.24, 1.58, 45.9], [-10.63, -0.45, 45.7], [-4.02, -0.41, 45.2], [-0.92, 5.49, 44.61], [-6.8, -0.35, 44.08], [-10.2, 1.55, 43.87], [-3.34, 1.57, 43.31], [-0.04, 7.43, 42.66], [-9.41, -0.4, 41.31], [-6.1, 1.55, 40.66], [-11.73, -0.38, 40.06], [-2.63, -0.45, 39.86], [-8.5, 1.55, 39.35], [-5.41, -0.39, 38.77], [-11.28, 1.61, 38.24], [-2.2, 1.55, 38.03], [-7.82, -0.4, 37.47], [-4.53, 1.54, 36.81], [-1.4, -0.45, 35.37], [-10.59, -0.43, 34.8], [-3.7, -0.41, 34.09], [-7.26, 1.56, 34.33], [-0.5, 5.49, 33.39], [-9.84, 1.61, 32.88], [-3.2, 1.54, 32.28], [-6.58, -0.35, 32.55], [-12.23, 1.53, 31.49], [-8.77, -0.35, 31.17], [-0.6, 3.52, 52.94], [-9.69, -4.32, 52.38], [-2.81, 7.45, 51.56], [-6.13, -2.36, 51.63], [-12.08, -4.32, 51.07], [-8.99, -2.36, 50.47], [-2.33, 9.41, 49.8], [-5.74, 7.45, 49.81], [-11.35, -2.36, 49.15], [-8.04, 7.45, 48.55], [-4.93, 9.41, 47.15], [-1.61, 7.43, 46.5], [-7.24, -2.35, 45.9], [-10.63, -4.37, 45.7], [-4.02, 7.44, 45.2], [-0.92, 1.57, 44.61], [-6.8, 7.49, 44.08], [-10.2, -2.38, 43.87], [-3.34, 9.41, 43.31], [-0.04, 3.5, 42.66], [-9.41, -4.32, 41.31], [-6.1, -2.38, 40.66], [-11.73, -4.31, 40.06], [-2.63, 7.4, 39.86], [-8.5, -2.37, 39.35], [-5.41, 7.46, 38.77], [-11.28, -2.32, 38.24], [-2.2, 9.4, 38.03], [-7.82, 7.45, 37.47], [-4.53, 9.39, 36.81], [-1.34, 7.44, 35.37], [-10.56, -4.36, 34.79], [-3.69, 7.44, 34.16], [-7.13, -2.46, 34.11], [-0.49, 1.57, 33.46], [-9.93, -2.36, 33.02], [-3.24, 9.38, 32.32], [-6.62, 7.42, 32.27], [-12.26, -2.4, 31.61], [-8.8, 7.48, 30.84], [-0.6, 11.37, 52.94], [-9.69, 3.53, 52.38], [-2.81, 3.52, 51.56], [-6.13, 5.49, 51.63], [-12.08, 3.52, 51.07], [-8.99, 5.49, 50.47], [-2.33, 5.49, 49.8], [-5.74, 3.53, 49.81], [-11.35, 5.49, 49.15], [-8.04, 3.53, 48.55], [-4.93, 5.49, 47.15], [-1.61, 3.51, 46.5], [-7.24, 5.5, 45.9], [-10.63, 3.47, 45.7], [-4.02, 3.51, 45.2], [-0.92, 9.42, 44.61], [-6.8, 3.57, 44.08], [-10.2, 5.47, 43.87], [-3.34, 5.49, 43.31], [-0.04, 11.35, 42.66], [-9.41, 3.53, 41.31], [-6.1, 5.47, 40.66], [-11.73, 3.54, 40.06], [-2.63, 3.47, 39.86], [-8.5, 5.47, 39.35], [-5.41, 3.53, 38.77], [-11.28, 5.53, 38.24], [-2.2, 5.47, 38.03], [-7.82, 3.53, 37.47], [-4.53, 5.47, 36.81], [-1.42, 3.53, 35.38], [-10.55, 3.6, 34.76], [-3.71, 3.51, 34.08], [-7.19, 5.53, 34.11], [-0.5, 9.41, 33.48], [-9.83, 5.48, 32.75], [-3.23, 5.51, 32.31], [-6.57, 3.44, 32.55], [-12.29, 5.53, 31.57], [-8.77, 3.43, 31.05]], "largest_force_eV_per_A": 0.02}, "run_times": ["structure search with the learned potential PET-MAD and D3 (252 atoms): 554 s on 16 vCPUs (AMD EPYC).", "r²SCAN+rVV10 potentials and edges of a bulk crystal in our DFT code, 2 runs (2 to 10 atoms): 6 to 13 s each on 16 vCPUs (AMD EPYC, Intel Xeon).", "HSE06 band edges of a bulk crystal in our DFT code, 2 runs (2 to 10 atoms): 19 s each on 16 vCPUs (AMD EPYC, Intel Xeon).", "r²SCAN+rVV10 relaxation of a slab in our DFT code, 3 runs (120 to 252 atoms): 114 to 1,500 s each on 16 vCPUs (AMD EPYC).", "r²SCAN+rVV10 single point of a slab in our DFT code, 3 runs (120 to 252 atoms): 72 to 501 s each on 16 vCPUs (AMD EPYC)."]}